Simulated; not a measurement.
{"series": "added HCl, on a rearranged form of amorphous SiO₂ with free OH", "what_changes": "the coverage", "about": "These values are gathered from the members' own records, and the series may have further members that aren't given here. A pair of members is compared in the methods that have both. The methods disagree on it if two put it in opposite orders, each by more than any stated margin, and it's otherwise too close to tell if one is within that margin. Signs are counted likewise. A percentage is null where the mean size is within the margin. Agreement between methods doesn't show that they're right.", "quantities": [{"quantity": "the mean energy of HCl(g) → HCl(surface, split or whole), in eV", "methods_and_checks": ["r²SCAN+rVV10, on the lowest structures that a search on learned potentials and DFT's relaxations found. A mean or a change counts from the starting surface. RPBE, rev-vdW-DF2 and HSE06 are single points on the r²SCAN+rVV10 structures and lattice, and of those only rev-vdW-DF2 has dispersion. The cell keeps the untreated lattice, so a modified layer can be strained. Energies have no zero-point, thermal or spin–orbit terms, and none is a barrier. These values haven't been checked against measurements. The starting surface is a rearranged form, which a search with nothing added found below the surface as it was first made."], "members": [{"member": "0.7 per nm²", "note": "Back bonds broken in the cell: 6. Added atoms that lie beneath a neighbour, other than H on N, O or a halogen: 0. Atoms other than H, N, O, S and halogens that lie over 1.2 Å from the starting places that they best match: 6 Si (up to 1.9 Å). Still whole: 0 of the 1 HCl. New bonds among the surface's own atoms: 5 Si–O.", "r²SCAN+rVV10": -2.08, "RPBE": -1.65, "rev-vdW-DF2": -1.86, "HSE06": -2.0}, {"member": "1.4 per nm²", "note": "Back bonds broken in the cell: 6. Added atoms that lie beneath a neighbour, other than H on N, O or a halogen: 0. Atoms other than H, N, O, S and halogens that lie over 1.2 Å from the starting places that they best match: 6 Si (up to 1.8 Å). Still whole: 0 of the 2 HCl. New bonds among the surface's own atoms: 4 Si–O.", "r²SCAN+rVV10": -1.87, "RPBE": -1.58, "rev-vdW-DF2": -1.74, "HSE06": -1.76}, {"member": "2.8 per nm²", "note": "Back bonds broken in the cell: 8. Added atoms that lie beneath a neighbour, other than H on N, O or a halogen: 0. Atoms other than H, N, O, S and halogens that lie over 1.2 Å from the starting places that they best match: 7 Si (up to 2.9 Å). Still whole: 0 of the 4 HCl. New bonds among the surface's own atoms: 4 Si–O. These changes count from the rearranged start. Of the back bonds of the surface as it was first made it breaks fewer (6), so some may only undo that rearrangement. Formed, and still on the surface: 1 H₂O.", "r²SCAN+rVV10": -1.28, "RPBE": -0.88, "rev-vdW-DF2": -1.18, "HSE06": -1.1}, {"member": "4.1 per nm²", "note": "Back bonds broken in the cell: 8. Added atoms that lie beneath a neighbour, other than H on N, O or a halogen: 0. Atoms other than H, N, O, S and halogens that lie over 1.2 Å from the starting places that they best match: 7 Si (up to 2.9 Å). Still whole: 2 of the 6 HCl. New bonds among the surface's own atoms: 4 Si–O. These changes count from the rearranged start. Of the back bonds of the surface as it was first made it breaks fewer (6), so some may only undo that rearrangement. Formed, and still on the surface: 1 H₂O.", "r²SCAN+rVV10": -0.96, "RPBE": -0.61, "rev-vdW-DF2": -0.89, "HSE06": -0.79}, {"member": "5.5 per nm²", "note": "Back bonds broken in the cell: 8. Added atoms that lie beneath a neighbour, other than H on N, O or a halogen: 0. Atoms other than H, N, O, S and halogens that lie over 1.2 Å from the starting places that they best match: 7 Si (up to 2.9 Å). Still whole: 3 of the 8 HCl. New bonds among the surface's own atoms: 5 Si–O. These changes count from the rearranged start. Of the back bonds of the surface as it was first made it breaks fewer (6), so some may only undo that rearrangement. Formed, and still on the surface: 1 H₃O⁺.", "r²SCAN+rVV10": -0.82, "RPBE": -0.5, "rev-vdW-DF2": -0.77, "HSE06": -0.67}], "agreement": {"margin": 0.03, "all methods": {"on_each_member's_sign": {"agree": 5, "disagree": 0}, "on_each_pair's_order": {"agree": 10, "disagree": 0}}, "RPBE against r²SCAN+rVV10": {"on_each_member's_sign": {"agree": 5, "disagree": 0}, "on_each_pair's_order": {"agree": 10, "disagree": 0}, "mean_difference": 0.358, "mean_absolute_difference_as_percent_of_the_mean_size": 25.5, "mean_absolute_difference_in_changes_between_members_as_percent_of_their_mean_size": 10.5}, "rev-vdW-DF2 against r²SCAN+rVV10": {"on_each_member's_sign": {"agree": 5, "disagree": 0}, "on_each_pair's_order": {"agree": 10, "disagree": 0}, "mean_difference": 0.114, "mean_absolute_difference_as_percent_of_the_mean_size": 8.1, "mean_absolute_difference_in_changes_between_members_as_percent_of_their_mean_size": 11.7}, "HSE06 against r²SCAN+rVV10": {"on_each_member's_sign": {"agree": 5, "disagree": 0}, "on_each_pair's_order": {"agree": 10, "disagree": 0}, "mean_difference": 0.138, "mean_absolute_difference_as_percent_of_the_mean_size": 9.8, "mean_absolute_difference_in_changes_between_members_as_percent_of_their_mean_size": 7.6}}}, {"quantity": "the rise of the vacuum level over the slab's inside, in eV", "methods_and_checks": ["r²SCAN+rVV10, on the lowest structures that a search on learned potentials and DFT's relaxations found. A mean or a change counts from the starting surface. RPBE, rev-vdW-DF2 and HSE06 are single points on the r²SCAN+rVV10 structures and lattice, and of those only rev-vdW-DF2 has dispersion. The cell keeps the untreated lattice, so a modified layer can be strained. Energies have no zero-point, thermal or spin–orbit terms, and none is a barrier. These values haven't been checked against measurements. The starting surface is a rearranged form, which a search with nothing added found below the surface as it was first made. A rebuilt layer's shift of levels depends on the structure that its search ended in, which all the methods share. In 76 such layers a second search moved it by a mean 22% (0.24 eV) in r²SCAN+rVV10, and by up to 2 eV, with a change of sign. It moved 78 plain overlayers' shifts by a mean 4%, and seven of those by 0.05 to 0.5 eV."], "members": [{"member": "0.7 per nm²", "r²SCAN+rVV10": 0.04, "RPBE": 0.04, "rev-vdW-DF2": 0.03, "HSE06": 0.04}, {"member": "1.4 per nm²", "r²SCAN+rVV10": -0.05, "RPBE": -0.03, "rev-vdW-DF2": -0.06, "HSE06": -0.06}, {"member": "2.8 per nm²", "r²SCAN+rVV10": 0.33, "RPBE": 0.33, "rev-vdW-DF2": 0.31, "HSE06": 0.32}, {"member": "4.1 per nm²", "r²SCAN+rVV10": 0.59, "RPBE": 0.59, "rev-vdW-DF2": 0.56, "HSE06": 0.58}, {"member": "5.5 per nm²", "r²SCAN+rVV10": 0.77, "RPBE": 0.79, "rev-vdW-DF2": 0.73, "HSE06": 0.78}], "agreement": {"margin": 0.03, "all methods": {"on_each_member's_sign": {"agree": 3, "disagree": 0, "too_close_to_tell": 2}, "on_each_pair's_order": {"agree": 10, "disagree": 0}}, "RPBE against r²SCAN+rVV10": {"on_each_member's_sign": {"agree": 4, "disagree": 0, "too_close_to_tell": 1}, "on_each_pair's_order": {"agree": 10, "disagree": 0}, "mean_difference": 0.008, "mean_absolute_difference_as_percent_of_the_mean_size": 2.2, "mean_absolute_difference_in_changes_between_members_as_percent_of_their_mean_size": 2.7}, "rev-vdW-DF2 against r²SCAN+rVV10": {"on_each_member's_sign": {"agree": 4, "disagree": 0, "too_close_to_tell": 1}, "on_each_pair's_order": {"agree": 10, "disagree": 0}, "mean_difference": -0.022, "mean_absolute_difference_as_percent_of_the_mean_size": 6.2, "mean_absolute_difference_in_changes_between_members_as_percent_of_their_mean_size": 3.7}, "HSE06 against r²SCAN+rVV10": {"on_each_member's_sign": {"agree": 5, "disagree": 0}, "on_each_pair's_order": {"agree": 10, "disagree": 0}, "mean_difference": -0.004, "mean_absolute_difference_as_percent_of_the_mean_size": 2.2, "mean_absolute_difference_in_changes_between_members_as_percent_of_their_mean_size": 2.3}}}, {"quantity": "the energy to take off H₂O(g), in eV", "methods_and_checks": ["r²SCAN+rVV10. Each value is one local removal from the lowest structure that a search found, with ligands from within 5 Å. What stays behind was only relaxed, so a value is an upper bound, and can jump by several eV between members with the atom that was within reach and how well its hole heals. All the methods share those structures, so their agreement doesn't make such a jump a trend in etching. None has been checked against a measurement. RPBE, rev-vdW-DF2 and HSE06 are single points on the r²SCAN+rVV10 structures and lattice, and of those only rev-vdW-DF2 has dispersion. The cell keeps the untreated lattice, so a modified layer can be strained. Energies have no zero-point, thermal or spin–orbit terms, and none is a barrier."], "members": [{"member": "0.7 per nm²", "note": "Bonds cut: 1 Si–O and 1 O–H. It had 1 of its 2 ligands, and took 1 from other atoms.", "r²SCAN+rVV10": 4.98, "RPBE": 4.4, "rev-vdW-DF2": 4.62, "HSE06": 4.88}, {"member": "1.4 per nm²", "note": "Bonds cut: 1 Si–O and 1 O–H. It had 1 of its 2 ligands, and took 1 from other atoms. With the rest in its lowest known form it would be 1.82 eV in r²SCAN+rVV10.", "r²SCAN+rVV10": 4.79, "RPBE": 4.13, "rev-vdW-DF2": 4.43, "HSE06": 4.65}, {"member": "2.8 per nm²", "note": "Bonds cut: none. It had 2 of its 2 ligands already.", "r²SCAN+rVV10": 0.89, "RPBE": 0.33, "rev-vdW-DF2": 0.84, "HSE06": 0.61}, {"member": "4.1 per nm²", "note": "Bonds cut: 1 O–H and 1 Cl–H. It had 2 of its 2 ligands, but by the net change it left 1 of those behind, and took 1 from other atoms.", "r²SCAN+rVV10": 0.56, "RPBE": 0.15, "rev-vdW-DF2": 0.51, "HSE06": 0.33}, {"member": "5.5 per nm²", "note": "Bonds cut: 1 Si–O and 1 Cl–H. It had 1 of its 2 ligands, and took 1 from other atoms.", "r²SCAN+rVV10": 1.01, "RPBE": 0.92, "rev-vdW-DF2": 1.0, "HSE06": 1.02}], "agreement": {"margin": 0.03, "all methods": {"on_each_member's_sign": {"agree": 5, "disagree": 0}, "on_each_pair's_order": {"agree": 10, "disagree": 0}}, "RPBE against r²SCAN+rVV10": {"on_each_member's_sign": {"agree": 5, "disagree": 0}, "on_each_pair's_order": {"agree": 10, "disagree": 0}, "mean_difference": -0.46, "mean_absolute_difference_as_percent_of_the_mean_size": 18.8, "mean_absolute_difference_in_changes_between_members_as_percent_of_their_mean_size": 10.3}, "rev-vdW-DF2 against r²SCAN+rVV10": {"on_each_member's_sign": {"agree": 5, "disagree": 0}, "on_each_pair's_order": {"agree": 10, "disagree": 0}, "mean_difference": -0.166, "mean_absolute_difference_as_percent_of_the_mean_size": 6.8, "mean_absolute_difference_in_changes_between_members_as_percent_of_their_mean_size": 7.9}, "HSE06 against r²SCAN+rVV10": {"on_each_member's_sign": {"agree": 5, "disagree": 0}, "on_each_pair's_order": {"agree": 10, "disagree": 0}, "mean_difference": -0.148, "mean_absolute_difference_as_percent_of_the_mean_size": 6.2, "mean_absolute_difference_in_changes_between_members_as_percent_of_their_mean_size": 5.6}}}]}